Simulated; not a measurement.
{"formula": "Li3RuH7", "space_group": "P4_2/mnm", "property": "orbital make-up of the electronic states", "method": {"name": "r²SCAN, with Löwdin's projections of the states", "program": "our DFT code", "known_error": "In our tests on 61 crystals, our DFT code and VASP agreed within 0.05 eV on a centre and 1 point on a share nine times in ten, but another choice of orbitals often changes a share by 10 to 60% of itself, and typically moves a centre by 0.1 eV, or by 0.3 for an early metal's d and 0.7 for a metal's p."}, "notes": ["Our DFT code projects the states on free atoms' orbitals, made orthogonal by Löwdin's method, and our own script averages over energy, so counts and shares are approximate.", "A shell's centre is the mean energy of the middle 80% of its filled states, over all its element's atoms, and its marks are the means around their 10% and 90% points. Its count includes its share of the bonds, so a formally empty shell has one too.", "Energies are from the valence-band top, and states are counted down to −12 eV. A shell may have gaps between its marks, so its centre is a mean and needn't be a level. Weight in a distant band can pull a mark far out, and the centre too.", "The shares of the highest filled and the lowest empty state are means over any states that are degenerate with them. Those within 0.3 eV can differ, since a flatter band nearby can outweigh that state.", "The rest of the states lies in shells that aren't named, such as most elements' outer s, or in no orbital, as between the atoms. Most metals' empty p shells aren't projected on, so their neighbours' counts and shares take in part of that weight.", "The remaining notes are on the crystal's structure and ground state.", "The gap in r²SCAN is typically 20 to 30% too narrow, by our tests."], "structure": {"cell": {"a": 8.432, "c": 4.884}, "sites": [["Li", "4f", 0.1124, 0.1124, 0], ["Li", "8i", 0.1952, 0.4615, 0], ["Ru", "4g", 0.2058, 0.7942, 0], ["H", "4g", 0.344, 0.656, 0], ["H", "8i", 0.059, 0.6556, 0], ["H", "8j", 0.2512, 0.2512, 0.1847], ["H", "8j", 0.4032, 0.4032, 0.2918]], "relaxed_in": "r²SCAN", "starting_structure": "a guess, made by putting other elements into another crystal's structure, and relaxing or resizing it with learned potentials"}, "values": {"filled_shells": {"Ru 4d": {"electrons_per_atom": 7.6, "centre_eV": -1.73, "lower_mark_eV": -4.1, "upper_mark_eV": -0.1}, "H 1s": {"electrons_per_atom": 1.2, "centre_eV": -3.07, "lower_mark_eV": -5.8, "upper_mark_eV": -1.3}}, "shares_within_0.3_eV_of_the_valence_band_top_percent": {"Ru 4d": 94, "H 1s": 4, "the rest": 2}, "shares_within_0.3_eV_of_the_conduction_band_bottom_percent": {"Ru 4d": 42, "H 1s": 41, "the rest": 17}, "shares_of_the_highest_filled_state_percent": {"Ru 4d": 99, "the rest": 1}, "shares_of_the_lowest_empty_state_percent": {"Ru 4d": 45, "H 1s": 40, "the rest": 15}}, "ground_state": {"method": "r²SCAN", "program": "our DFT code", "energy_above_hull_meV_per_atom": 0, "magnetic_order": "none"}, "run_times": {"this_property": ["Our DFT code, r²SCAN single point with density of states (44 atoms, 45 k-points, 588-point k-mesh for the density of states): 29 s on 16 vCPUs (Intel Xeon)."]}}